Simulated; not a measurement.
{"reaction": "SiH(N(CH3)2)3 + F → Si(N(CH3)2)3 + HF", "what": "Abstraction in the gas: F takes H from Si.", "about": "One reaction of two uncharged molecules in the gas. The first is a precursor for atomic layer or chemical vapour deposition, a fragment of one or the product of its earlier exchanges, and the other a co-reactant, etchant, by-product or radical that it may meet. Such reactions run where doses overlap, and are only analogues of those on a surface. The reaction was listed by rule, so the same pair may react faster in another way, and its molecules may never have been made. Each is taken as a monomer, though some, such as BH3 and many of Al's, dimerise. Formulas show which atoms are joined, and no multiple bonds.", "method": {"program": "PySCF 2.15.1, in Gaussian basis sets with density fitting. Elements beyond Kr have scalar-relativistic core potentials, and lighter ones no relativity.", "search": "The learned potential OrbMol-v2 searched each molecule's shapes, conformers and spins. It sought the path from random guesses with the bonds half made, and by drawing the free molecules together, and followed each saddle down on both sides. Isomers of one complex are taken to interconvert freely.", "structures": "The lowest few forms of each molecule and the lowest path's saddles were relaxed in ωB97X-D3(BJ), in def2-TZVP with def2-SVP on C and H. So were that path's intermediates, and the reactants' complex and the deepest one where the potential binds them by over 34 kJ/mol, in one whole spin. That functional also gave the harmonic vibrations (by finite differences), the dipoles, the Mayer bond orders and the Hirshfeld charges, whose free atoms are spherical, spin-restricted Hartree–Fock ones.", "energies": "Single points on those structures in def2-TZVPD, with no counterpoise correction. ωB97M-V is the main method, and each molecule has the spin that is lowest in it. Open shells are unrestricted, and so is a singlet saddle, pair's complex or molecule with a partly filled d shell, where ωB97X-D3(BJ) finds that lower. Those states were tested for stability only in that functional, from which the others start. The d⁰ molecules of Cr, Ru and Os were tested too, unless a doubt says otherwise, but are taken as open shells only where all four functionals prefer that by 8 kJ/mol or more, since exact exchange favours it. Other singlet molecules are restricted and untested. r²SCAN has no exact exchange, and usually puts barriers too low. Spin–orbit coupling is left out, but for the levels of free O, OH and halogen atoms, which are from separate first-order PBE0 runs in our DFT code.", "thermal_terms": "Ideal gases at 1 bar, of rigid rotors with unscaled harmonic vibrations, each in one conformer. The entropy of modes under about 100 cm⁻¹ is damped by Grimme's formula. All the methods share these terms."}, "known_errors": ["Against measurements on small molecules, ωB97M-V missed three of our five marks. Its reaction enthalpies are off by 7 kJ/mol on average (8%) in 27 cases with no transition metal, which passed, and by 20 (24%) in 14 with one, which missed. Its 16 rates of abstraction are off threefold on average, which passed. Its 12 other rates are off twentyfold, and their changes between like cases by 106%, which missed. The worst are its only two of transition metals: Ti(NMe2)4 with NH3 is ten million times too slow, for no known reason, and Fe(CO)4 with H2, which changes spin, 20,000 times too fast. Its 20 activation energies are off by 7 kJ/mol (42%), which missed. In that order CCSD(T), which lacks that Ti case, is off by 6%, 16%, elevenfold, eightfold and 21%. Four more cases have no calculated rate. Nearly all the rates are of silanes and germanes, and none is of Mo, W, Ru, Rh or Ir, nor of an exchange between centres, a silylation, an addition to an oxo or a transfer of O.", "In 47 random cases with a rate, most of them small, a separate search from other random starts gave one over ten times higher in 1 (2%), by 300,000 times, and over ten times lower in 2.", "DFT refines only the potential's lowest saddle for a stage, unless that fails. "], "molecules": {"SiH(N(CH3)2)3": {"spin": "singlet", "reacting_bonds": ["Si–H 1.49 Å, order 0.97"], "charges_e": ["Si +0.41"], "dipole_D": 1.03, "symmetry_number": 3}, "F": {"spin": "doublet", "dipole_D": 0.0, "symmetry_number": 1}, "Si(N(CH3)2)3": {"spin": "doublet", "dipole_D": 1.0, "symmetry_number": 3}, "HF": {"spin": "singlet", "reacting_bonds": ["F–H 0.93 Å, order 0.97"], "charges_e": ["F -0.22"], "dipole_D": 1.9, "symmetry_number": 1}}, "reaction_enthalpy_at_298_K_kJ_mol": {"ωB97M-V": -159.6, "PW6B95-D3(BJ)": -171.6, "PBE0-D3(BJ)": -174.2, "r²SCAN-D4": -182.5, "range": "22.9 kJ/mol, 13% of their mean size", "signs": "agree"}, "of_which_zero_point_kJ_mol": -1.1, "reaction_entropy_at_298_K_J_mol_K": 35.4, "ωB97M-V_reaction_free_energy_at_1_bar_kJ_mol": {"100 °C": -172.6, "200 °C": -175.8, "300 °C": -178.9, "400 °C": -181.9}, "paths": [{"whole_spin": "doublet", "tries": 300, "path": "The lowest found, which DFT didn't confirm whole, so it has no rate. A lower one may exist.", "stages": [{"no_saddle_in_DFT": "The potential has one between the reactants' complex and the products' complex. DFT converged no saddle from it.", "electronic_energy_of_the_potentials_saddle_over_the_free_reactants_kJ_mol": {"ωB97M-V": -7.6, "PW6B95-D3(BJ)": -31.2, "PBE0-D3(BJ)": -24.1, "r²SCAN-D4": -7.9, "range": "23.6 kJ/mol, 133% of their mean size", "signs": "agree"}}], "lowest_complexes_found": [{"what": "the products' complex", "enthalpy_over_the_free_reactants_at_298_K_kJ_mol": {"ωB97M-V": -200.3, "PW6B95-D3(BJ)": -208.9, "PBE0-D3(BJ)": -216.2, "r²SCAN-D4": -229.4, "range": "29.1 kJ/mol, 14% of their mean size", "signs": "agree"}, "entropy_at_298_K_J_mol_K": -104.3, "parting": ["Si–H 2.69 Å, order 0.03"], "forming": ["F–H 0.98 Å, order 0.85"], "charge_on_the_first_reactants_atoms_e": 0.29, "spin_on_them": 1.0}]}], "run_times": ["search over shapes, conformers and spins, with the learned potential OrbMol-v2, 2 runs (28 to 29 atoms): 83 to 133 s each on 16 vCPUs (AMD EPYC).", "ωB97X-D3(BJ) relaxations and vibrations, and single points in four functionals, in PySCF, 2 runs (28 to 29 atoms): 1,733 to 2,529 s each on 16 vCPUs (AMD EPYC).", "ωB97X-D3(BJ) relaxations and vibrations, and single points in four functionals, in PySCF, 2 runs (1 to 2 atoms): 7 to 10 s each on 4 vCPUs (AMD EPYC, Intel Xeon).", "search over shapes, conformers and spins, with the learned potential OrbMol-v2 (2 atoms): 12 s on 4 vCPUs (AMD EPYC).", "search for a reaction's path, with the learned potential OrbMol-v2, 2 runs (30 atoms): 2,725 to 2,966 s each on 16 vCPUs (AMD EPYC).", "ωB97X-D3(BJ) saddle search and vibrations, and single points in four functionals, in PySCF (30 atoms): 6,275 s on 16 vCPUs (AMD EPYC).", "ωB97X-D3(BJ) relaxation of a complex, its vibrations, and single points in four functionals, in PySCF (30 atoms): 3,794 s on 16 vCPUs (AMD EPYC)."]}